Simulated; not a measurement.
{"formula": "NaRa4CuO4(CO3)2", "space_group": "I-42m", "property": "effective masses", "method": {"name": "r²SCAN without spin–orbit coupling or phonons, as the bare bands' conductivity masses, averaged over each edge's carriers at 300 K", "program": "The DFT code and BoltzTraP2 26.3.1", "known_error": "We have no test on the edges of a gap that may lie between d levels, whose masses depend strongly on the functional."}, "notes": ["A carrier's mass is the harmonic mean over directions.", "The distance to the next band is the least at one k-point, among the states within 0.1 eV of the edge.", "Values are capped at 50 mₑ. A heavier mass is only rough, and the interpolation's noise can make it far too light.", "Coordinates of k are in the reciprocal axes of the conventional cell.", "The remaining notes are on the crystal's structure and ground state.", "Nearly all the compounds of Ra from which the hull is built are copies of like elements' compounds, so a missing competing phase is likelier than usual.", "In our tests on oxides and fluorides of Cu or Ag that is beyond divalent, the gap in r²SCAN was typically 45 to 65% narrower than HSE06's, which may itself be too wide."], "caution": "Some of these results are doubtful; see the notes after them.", "values": {"electron_mass_mₑ": 1.4, "electron_masses_by_direction_mₑ": {"in the ab plane": 0.95, "along c": "over 50"}, "electron_density_of_states_mass_mₑ": 2.9, "effective_density_of_conduction_states_at_300_K_per_cm3": 1.3e+20, "conduction_bottom_at": "zone-boundary point k = (0.5, 0.5, 0.5)", "distance_to_the_next_conduction_band_eV": 3.49, "hole_mass_mₑ": 2.8, "hole_masses_by_direction_mₑ": {"in the ab plane": 1.9, "along c": "over 50"}, "hole_density_of_states_mass_mₑ": 4.6, "effective_density_of_valence_states_at_300_K_per_cm3": 2.5e+20, "valence_top_at": "zone-boundary point k = (0, 0, 1)", "distance_to_the_next_valence_band_eV": 0.19}, "structure": {"cell": {"a": 5.943, "c": 15.809}, "sites": [["Na", "2a", 0, 0, 0], ["Ra", "8h", 0, 0.5, 0.1186], ["Cu", "2b", 0, 0, 0.5], ["C", "4e", 0, 0, 0.2286], ["O", "4e", 0, 0, 0.1462], ["O", "8i", 0.134, 0.134, 0.2676], ["O", "8i", 0.2202, 0.2202, 0.5015]], "relaxed_in": "r²SCAN", "starting_structure": "a guess, made by putting other elements into another crystal's structure, with its cell estimated from like compounds, by learned potentials and a fit to DFT's volumes"}, "ground_state": {"method": "r²SCAN", "program": "dft", "energy_above_hull_meV_per_atom": 0, "magnetic_order": "none"}, "notes_on_the_results": {"notes": ["Electrons, whose edge lies at the zone-boundary point k = (0.5, 0.5, 0.5): 0.95 mₑ in the ab plane and over 100000 along c, with a harmonic mean of 1.43. Their density-of-states mass, with all bands and valleys, is 2.92 mₑ. At the edge's own wavevector, the next band lies 3.68 eV higher. Among the states within 0.1 eV of the edge, that vertical distance falls to about 3.49 eV.", "Holes, whose edge lies at the zone-boundary point k = (0, 0, 1): 1.87 mₑ in the ab plane and 11000 along c, with a harmonic mean of 2.81. Their density-of-states mass, with all bands and valleys, is 4.57 mₑ. At the edge's own wavevector, the next band lies 0.27 eV lower. Among the states within 0.1 eV of the edge, that vertical distance falls to about 0.19 eV.", "The gap of these bands, 1.44 eV, is well under HSE06's with spin–orbit coupling, 2.71, but HSE06 can overstate the gaps of such compounds, so either may be the nearer."]}, "run_times": {"this_property": ["r²SCAN single point with band energies, 2 runs (18 atoms, 32 k-points): 37 s (bands at 27 k-points) and 42 s (bands at 2 k-points) on 4 vCPUs (Intel Xeon).", "r²SCAN single point with band energies, 4 runs (18 atoms, 32 k-points): from 20 s (bands at 146 k-points) to 1.9 min (bands at 320 k-points) on 16 vCPUs, summing to 4.6 min.", "BoltzTraP2, band interpolation and Boltzmann transport (18 atoms, 6 bands, 272 irreducible k-points): 6 s on 4 vCPUs (AMD EPYC).", "Together these used 79 vCPU-minutes."]}}